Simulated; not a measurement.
{"property": "nucleation of a metal on a surface: a small cluster, flat against heaped", "metal": "Nb", "atoms": 2, "substrate": "graphene", "series": ["Nb clusters on graphene, by the number of atoms", "Clusters of 2 atoms on graphene, by the metal", "Clusters of 2 Nb atoms, by the substrate"], "slab": "It's one free-standing layer. Its cell has 50 atoms.", "method": "Plane-wave PAW DFT, with a dipole correction, a 4×4 k-mesh and 0.05 eV of Gaussian smearing, from which the energies are extrapolated to none. r²SCAN+rVV10 (cutoff 450 eV) chose the structures. PBEsol (420 eV) and rev-vdW-DF2 (420 eV) relaxed those again wherever they give a value, with no wider search. Each of these has its own lattice constant. In the DFT code each final energy had a search for lower electronic states with collinear spins, which doesn't try every magnetic order. There is no spin–orbit, zero-point or thermal term, and no vibrations were calculated. The free atom is in each method's lowest state, which needn't be the real atom's.", "search": "The learned potentials PET-MAD-S v1.6.0 and PET-OMat-S v1.0.0 (with D3) and a third one relaxed 350 random, grown and altered starts, and any that split or came within 4.3 Å of its periodic image was dropped. r²SCAN+rVV10 at 450 eV on a 2×2 k-mesh shifted off Γ began to relax 15 of their low structures, and went on with 8, of which 3 had the full settings. A potential also chose some of the relaxations' steps, but every structure here ends on DFT's own forces (at most 0.06 eV/Å, or 0.08 in the other relaxed methods).", "definitions": "A cluster is heaped if an atom sits on top of others, or stands over 1.2 Å above one and clearly further from the slab, so an upright one counts. Any other is called flat, and can be tilted, puckered or even three-dimensional. Either may be a saddle. One under which a bond of the slab has parted counts apart, as reacted. Reactions, alloying and defects weren't searched for. But for their difference, the energies are of the lower of flat and heaped, and a positive binding is a gain.", "known_errors": "This method missed our own marks against measurements. In r²SCAN+rVV10, dimers' binding on metals had a median error of 47% (0.09 eV; always guessing the measured median gives 34%), too strong in 6 of 14, with the right sign in 10 of 11 changes over 0.1 eV. Lone atoms' binding, nearly all on metals, had a median error of 26% (0.53 eV; always guessing the measured median gives 15%), too strong in 21 of 26, with the right sign in 48 of 62 changes over 0.1 eV. Whether the flat cluster of six is the lower gave the observed wetting in 50 of 59 pairs, and wrongly said 'wets' in 9 and 'does not wet' in 0, while guessing that metals alone are wetted gets 50. No nitride, silica or passivated face was among these. A search of twice the effort from another seed, on 25 random pairs of this sort, ended over 0.1 eV lower for 8 of 129 structures and as much higher for 1 (by at most 1.2 eV, or 11% of that one's binding against free atoms). It found 6 forms that the first hadn't, and missed 3. With a denser mesh (and a metal one layer thicker) or a wider sheet, the binding per atom of 12 clusters of four against free atoms moved by at most 0.09 eV (2%). Heaped less flat moved by at most 0.11 eV (10% of its mean size), but for one case whose new search missed the lowest heap, by 2.0 eV.", "doubts": ["Some of these results are doubtful; see the notes after them."], "energies_eV": {"heaped less flat, for the whole cluster (positive if flat is lower)": {"r²SCAN+rVV10": 0.43, "PBEsol": 0.59, "rev-vdW-DF2": 0.47}, "binding per atom, against lone adatoms": {"r²SCAN+rVV10": 1.23, "PBEsol": 1.49}, "binding of the last atom, against a lone adatom": {"r²SCAN+rVV10": 2.47, "PBEsol": 2.97}, "energy per atom over the bulk metal": {"r²SCAN+rVV10": 4.22, "PBEsol": 4.22, "rev-vdW-DF2": 4.08}, "binding per atom, against free atoms": {"r²SCAN+rVV10": 2.54, "PBEsol": 3.48, "rev-vdW-DF2": 3.26}}, "agreement_on_the_sign": {"heaped less flat, for the whole cluster (positive if flat is lower)": "all 3 methods agree", "binding per atom, against lone adatoms": "all 3 methods agree"}, "structures_in_r²SCAN+rVV10": {"surface_cell_ang": [[12.27, 0.0], [6.14, 10.63]], "flat": {"shape": "a line", "raised_atoms": 0, "distances_between_neighbours_ang": [2.14], "each_atom's_nearest_in_the_slab_ang": ["C 2.35, C 2.36", "C 2.35, C 2.35"], "heights_over_the_clean_slab's_highest_atom_but_H_ang": [2.17, 2.17], "largest_move_of_a_slab_atom_but_H_ang": 0.07, "bader_charge_e": 0.96, "atoms'_Hirshfeld_moments_muB": [0.8, 0.1], "moment_of_the_cell_muB": 1.1, "work_function_eV": 3.79, "binding_within_the_cluster_lifted_off_and_frozen_eV": 3.54, "binding_of_that_frozen_cluster_to_the_slab_eV": 1.53, "distance_to_its_periodic_image_ang": 10.1, "atoms_from_its_middle_ang": ["Nb 0.53 0.93 0.00", "Nb -0.53 -0.93 0.00"], "nearest_slab_atoms_ang": ["C -1.23 -0.72 -2.23", "C 0.00 -1.43 -2.23", "C 0.01 1.43 -2.23", "C 1.25 0.72 -2.24", "C -1.22 0.71 -2.10", "C 1.24 -0.71 -2.11", "C -2.46 -1.42 -2.20", "C 0.01 -2.85 -2.20", "C 0.01 2.85 -2.20", "C 2.48 1.42 -2.20"]}, "heaped": {"shape": "a line", "raised_atoms": 1, "distances_between_neighbours_ang": [2.03], "each_atom's_nearest_in_the_slab_ang": ["C 3.84", "C 2.52, C 2.53, C 2.53, C 2.57, C 2.58, C 2.59"], "heights_over_the_clean_slab's_highest_atom_but_H_ang": [3.84, 2.13], "largest_move_of_a_slab_atom_but_H_ang": 0.02, "bader_charge_e": 0.54, "atoms'_Hirshfeld_moments_muB": [2.0, 0.1], "moment_of_the_cell_muB": 2.0, "work_function_eV": 3.89, "binding_within_the_cluster_lifted_off_and_frozen_eV": 3.58, "binding_of_that_frozen_cluster_to_the_slab_eV": 1.06, "distance_to_its_periodic_image_ang": 11.4, "atoms_from_its_middle_ang": ["Nb -0.49 0.26 0.85", "Nb 0.49 -0.26 -0.85"], "nearest_slab_atoms_ang": ["C 0.53 1.13 -2.96", "C -0.70 0.42 -2.98", "C -0.70 -1.01 -2.96", "C 1.78 0.42 -2.97", "C 0.54 -1.73 -2.97", "C 1.77 -1.01 -2.97"]}}, "lone_adatom": {"binding_against_the_free_atom_eV": {"r²SCAN+rVV10": 1.3, "PBEsol": 1.99}, "in_r²SCAN+rVV10": {"each_atom's_nearest_in_the_slab_ang": ["C 2.36, C 2.40, C 2.42, C 2.51, C 2.55, C 2.60"], "heights_over_the_clean_slab's_highest_atom_but_H_ang": [2.0], "largest_move_of_a_slab_atom_but_H_ang": 0.03, "bader_charge_e": 0.68, "atoms'_Hirshfeld_moments_muB": [3.5], "moment_of_the_cell_muB": 4.2, "work_function_eV": 3.72}}, "free_atom's_unpaired_electrons": {"r²SCAN+rVV10": 5.0, "PBEsol": 5.0, "rev-vdW-DF2": 5.0}, "bulk_metal_cohesive_energy_eV": {"r²SCAN+rVV10": 6.76, "PBEsol": 7.7, "rev-vdW-DF2": 7.34}, "clean_slab_in_r²SCAN+rVV10": {"work_function_eV": 4.27}, "notes_on_the_results": {"doubts": ["The program questioned the state or energy of the free atom in PBEsol (fractionally_occupied_shell) and the free atom in rev-vdW-DF2 (fractionally_occupied_shell)."]}, "run_times": ["relaxations with a learned potential, and not DFT, 5 runs (51 to 52 atoms): 1 to 13 s each on one shared H100.", "search for a cluster's structures on the learned potential PET-MAD-S v1.6.0, 2 runs (51 to 52 atoms): 94 to 187 s each on 8 vCPUs (AMD EPYC).", "search for a cluster's structures on the learned potential PET-OMat-S v1.0.0, 2 runs (51 to 52 atoms): 99 to 140 s each on 8 vCPUs (AMD EPYC, Intel Xeon).", "r²SCAN+rVV10 points of a first look at a cluster, in the DFT code, 5 runs (51 to 52 atoms): 11 to 22 s each on one H100.", "r²SCAN+rVV10 points of a first look at a cluster (first steps chosen on PET-MAD-S v1.6.0, corrected to them), in the DFT code, 7 runs (51 to 52 atoms): 18 to 26 s each on one H100.", "r²SCAN+rVV10 points of a first look at a cluster (first steps chosen on PET-OMat-S v1.0.0, corrected to them), in the DFT code, 8 runs (51 to 52 atoms): 18 to 50 s each on one H100.", "r²SCAN+rVV10 points that relax a cluster (first steps chosen on PET-OMat-S v1.0.0, corrected to them), in the DFT code, 4 runs (51 to 52 atoms): 29 to 45 s each on one H100.", "r²SCAN+rVV10 points that relax a cluster, in the DFT code, 2 runs (52 atoms): 14 to 15 s each on one H100.", "r²SCAN+rVV10 points that relax a cluster (first steps chosen on PET-MAD-S v1.6.0, corrected to them), in the DFT code, 5 runs (51 to 52 atoms): 20 to 57 s each on one H100.", "r²SCAN+rVV10 points that relax a cluster, with the search for lower states, in the DFT code, 2 runs (52 atoms): 29 to 34 s each on one H100.", "r²SCAN+rVV10 points that relax a cluster, with the search for lower states (first steps chosen on PET-MAD-S v1.6.0, corrected to them), in the DFT code, 2 runs (51 to 52 atoms): 42 to 44 s each on one H100.", "PBEsol points that relax a cluster, with the search for lower states, in the DFT code (52 atoms): 27 s on one H100.", "rev-vdW-DF2 points that relax a cluster, with the search for lower states, in the DFT code (52 atoms): 33 s on one H100.", "r²SCAN+rVV10 single points of a cluster lifted off its slab, with the search for lower states, in the DFT code, 2 runs (2 atoms): 15 to 37 s each on one H100.", "PBEsol points that relax a cluster, with the search for lower states (first steps chosen on PET-MAD-S v1.6.0, corrected to them), in the DFT code, 2 runs (51 to 52 atoms): 28 to 43 s each on one H100.", "rev-vdW-DF2 points that relax a cluster, with the search for lower states (first steps chosen on PET-MAD-S v1.6.0, corrected to them), in the DFT code, 2 runs (51 to 52 atoms): 30 to 39 s each on one H100.", "r²SCAN+rVV10 scan of a sheet's lattice constant in the DFT code (2 atoms): 6 s on 8 vCPUs (AMD EPYC).", "r²SCAN+rVV10 relaxation of a clean slab (50 atoms): 83 s on 16 vCPUs (AMD EPYC).", "test of whether clusters break a slab's bonds, on the learned potential PET-MAD-S v1.6.0 (54 atoms): 133 s on 4 vCPUs (AMD EPYC).", "test of whether clusters break a slab's bonds, on the learned potential PET-OMat-S v1.0.0 (54 atoms): 96 s on 4 vCPUs (AMD EPYC).", "drawing of a cluster's random starts, 14 runs (51 to 56 atoms): 2 to 4 s each on 4 vCPUs (AMD EPYC, Intel Xeon).", "PBEsol scan of a sheet's lattice constant in the DFT code (2 atoms): 5 s on 8 vCPUs (AMD EPYC).", "PBEsol relaxation of a clean slab, 2 runs (50 atoms): 5 to 56 s each on 16 vCPUs (AMD EPYC).", "rev-vdW-DF2 scan of a sheet's lattice constant in the DFT code (2 atoms): 8 s on 8 vCPUs (AMD EPYC).", "rev-vdW-DF2 relaxation of a clean slab, 2 runs (50 atoms): 7 to 63 s each on 16 vCPUs (AMD EPYC).", "r²SCAN+rVV10 single point of a clean slab, with the search for lower states, in the DFT code (50 atoms): 63 s on 16 vCPUs (AMD EPYC).", "r²SCAN+rVV10 states of a free atom in the DFT code (1 atoms): 89 s on 8 vCPUs (AMD EPYC).", "r²SCAN+rVV10 relaxation of a bulk metal in the DFT code (1 atoms): 10 s on 8 vCPUs (AMD EPYC).", "PBEsol single point of a clean slab, with the search for lower states, in the DFT code (50 atoms): 43 s on 16 vCPUs (AMD EPYC).", "PBEsol states of a free atom in the DFT code (1 atoms): 28 s on 8 vCPUs (AMD EPYC).", "PBEsol relaxation of a bulk metal in the DFT code (1 atoms): 8 s on 8 vCPUs (AMD EPYC).", "rev-vdW-DF2 single point of a clean slab, with the search for lower states, in the DFT code (50 atoms): 51 s on 16 vCPUs (AMD EPYC).", "rev-vdW-DF2 states of a free atom in the DFT code (1 atoms): 267 s on 8 vCPUs (AMD EPYC).", "rev-vdW-DF2 relaxation of a bulk metal in the DFT code (1 atoms): 9 s on 8 vCPUs (AMD EPYC)."]}